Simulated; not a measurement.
{"formula": "Mg4Pd4Si3", "space_group": "C2/c", "property": "orbital make-up of the electronic states", "method": {"name": "r²SCAN, with Löwdin's projections of the states", "program": "our DFT code", "known_error": "In our tests on 61 crystals, our DFT code and VASP agreed within 0.05 eV on a centre and 1 point on a share nine times in ten, but another choice of orbitals often changes a share by 10 to 60% of itself, and typically moves a centre by 0.1 eV, or by 0.3 for an early metal's d and 0.7 for a metal's p."}, "notes": ["Our DFT code projects the states on free atoms' orbitals, made orthogonal by Löwdin's method, and our own script averages over energy, so counts and shares are approximate.", "A shell's centre is the mean energy of the middle 80% of its filled states, over all its element's atoms, and its marks are the means around their 10% and 90% points. Its count includes its share of the bonds, so a formally empty shell has one too.", "Energies are from the Fermi level, and states are counted down to −12 eV, or −17 for Si 3p. A shell may have gaps between its marks, so its centre is a mean and needn't be a level. Weight in a distant band can pull a mark far out, and the centre too.", "Densities of states are of both spins, and are converged to about 5%, except beside narrow peaks and in dips. Those at the Fermi level are averaged over about 0.1 eV, so beside a steep edge they take in its tail.", "The rest of the states lies in shells that aren't named, such as most elements' outer s, or in no orbital, as between the atoms. Most metals' empty p shells aren't projected on, so their neighbours' counts and shares take in part of that weight."], "structure": {"cell": {"a": 20.048, "b": 5.269, "c": 7.268, "beta": 108.23}, "sites": [["Mg", "8f", 0.0673, 0.1357, 0.1674], ["Mg", "8f", 0.17, 0.3722, 0.9054], ["Pd", "8f", 0.0614, 0.362, 0.5147], ["Pd", "8f", 0.2227, 0.1461, 0.3061], ["Si", "4e", 0, 0.652, 0.25], ["Si", "8f", 0.1661, 0.1333, 0.5514]], "relaxed_in": "r²SCAN", "starting_structure": "a guess, made by putting other elements into another crystal's structure, and relaxing or resizing it with learned potentials"}, "values": {"filled_shells": {"Pd 4d": {"electrons_per_atom": 9.4, "centre_eV": -4.2, "lower_mark_eV": -5.8, "upper_mark_eV": -2.6}, "Si 3p": {"electrons_per_atom": 3.5, "centre_eV": -3.68, "lower_mark_eV": -6.3, "upper_mark_eV": -0.8}}, "states_at_the_fermi_level_per_eV_per_atom": 0.22, "mean_states_per_eV_per_atom_in_ranges_from_the_fermi_level": {"−1.5 to 0 eV": 0.3, "−0.3 to 0 eV": 0.23, "0 to 0.3 eV": 0.3, "0 to 1.5 eV": 0.27}, "shares_at_the_fermi_level_percent": {"Si 3p": 41, "Pd 4d": 22, "the rest": 37}, "states_at_the_fermi_level_per_eV_per_atom_of_its_element": {"Pd 4d": 0.13, "Si 3p": 0.33}}, "ground_state": {"method": "r²SCAN", "program": "our DFT code", "energy_above_hull_meV_per_atom": 0, "magnetic_order": "none"}, "notes_on_the_results": {"notes": ["Within 1.5 eV of the Fermi level the density of states, per eV and atom and averaged over about 0.1 eV, is highest (0.40) at −1.10 eV. Within 1.5 eV of the Fermi level it is lowest (0.22) at −0.50 eV."]}, "run_times": {"this_property": ["Our DFT code, r²SCAN single point with density of states (22 atoms, 245 k-points, 1,690-point k-mesh for the density of states): 2.2 min on 16 vCPUs (AMD EPYC)."]}}